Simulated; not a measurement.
{"series": "Defects on a site of B in zinc-blende BN, at the charge -1", "what_changes": "the guest", "about": "These values are gathered from the members' own records, and the series may have further members that aren't given here. A pair of members is compared in the methods that have both. The methods disagree on it if two put it in opposite orders, each by more than any stated margin, and it's otherwise too close to tell if one is within that margin. Signs are counted likewise. A percentage is null where the mean size is within the margin. Agreement between methods doesn't show that they're right.", "quantities": [{"quantity": "the relaxation volume with the Fermi level tied to the valence band's edge, in Å³", "methods_and_checks": ["Plane-wave PAW DFT, from supercells' stresses, with each method on its own lattice. Against measurements, and as a share of their mean size, HSE06 missed the volumes of 12 dopants in Si, Ge, GaAs and diamond by 20% on average, the pressure shifts of 16 levels in Si, Ge, GaAs and InP by 19%, and the traceless dipoles of 6 defects in Si and diamond by 26%, with every clear sign right. Most of those levels' shifts are largely the band's own. No other host was checked, and so no oxide or nitride."], "members": [{"member": "Be on a site of B", "HSE06": 2.7, "DD-r²SCAN": 2.7, "r²SCAN": 2.7}, {"member": "C on a site of B", "HSE06": 3.4, "DD-r²SCAN": 3.5, "r²SCAN": 3.6}, {"member": "Co on a site of B", "HSE06": 9.8, "DD-r²SCAN": 10.0, "r²SCAN": 9.7}, {"member": "Cr on a site of B", "HSE06": 11.7, "DD-r²SCAN": 11.9, "r²SCAN": 11.8}, {"member": "Cu on a site of B", "HSE06": 9.4, "DD-r²SCAN": 9.5, "r²SCAN": 9.4}, {"member": "Fe on a site of B", "HSE06": 10.7, "DD-r²SCAN": 10.9, "r²SCAN": 10.6}, {"member": "Mg on a site of B", "HSE06": 10.1, "DD-r²SCAN": 10.1, "r²SCAN": 10.3, "HSEsol": 9.9}, {"member": "Mn on a site of B", "HSE06": 11.7, "DD-r²SCAN": 11.9, "r²SCAN": 11.7}, {"member": "Ni on a site of B", "HSE06": 9.5, "DD-r²SCAN": 9.7, "r²SCAN": 9.4}, {"member": "Si on a site of B", "HSE06": 10.3, "DD-r²SCAN": 10.3, "r²SCAN": 10.5}, {"member": "Ti on a site of B", "HSE06": 13.3, "DD-r²SCAN": 13.4, "r²SCAN": 13.4}, {"member": "Zn on a site of B", "HSE06": 9.9, "DD-r²SCAN": 9.9, "r²SCAN": 10.0}, {"member": "a vacancy of B", "HSE06": 1.7, "DD-r²SCAN": 1.7, "r²SCAN": 1.7}, {"member": "vanadium on a site of B", "HSE06": 12.2, "DD-r²SCAN": 12.4, "r²SCAN": 12.3}], "agreement": {"margin": 0.7, "all methods": {"on_each_member's_sign": {"agree": 14, "disagree": 0}, "on_each_pair's_order": {"agree": 70, "disagree": 0, "too_close_to_tell": 21}}, "DD-r²SCAN against HSE06": {"on_each_member's_sign": {"agree": 14, "disagree": 0}, "on_each_pair's_order": {"agree": 71, "disagree": 0, "too_close_to_tell": 20}, "mean_difference": 0.107, "mean_absolute_difference_as_percent_of_the_mean_size": 1.2, "mean_absolute_difference_in_changes_between_members_as_percent_of_their_mean_size": 2.6}, "r²SCAN against HSE06": {"on_each_member's_sign": {"agree": 14, "disagree": 0}, "on_each_pair's_order": {"agree": 71, "disagree": 0, "too_close_to_tell": 20}, "mean_difference": 0.05, "mean_absolute_difference_as_percent_of_the_mean_size": 1.0, "mean_absolute_difference_in_changes_between_members_as_percent_of_their_mean_size": 3.3}}}]}